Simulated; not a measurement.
{"formula": "LaBiRu2O7", "space_group": "Imma", "property": "phonon spectrum", "method": {"name": "harmonic phonons by finite displacements in r²SCAN", "program": "Our DFT code for the forces and phonopy 4.13 for the dynamical matrices, with our own scripts for the force constants, their interpolation and the sums", "known_error": "In our tests of r²SCAN, 11 of 136 crystals with a measured structure had an imaginary mode, and in 7 crystals whose lowest mode was at 20i to 73i cm⁻¹, VASP's lay within 9 cm⁻¹ of it. Those tests had phonopy's usual interpolation, and not this one, which hasn't been tested against measurement. It's least sure for the softest sound waves, which it can make too stiff or too soft, above all in layers, chains or molecules."}, "notes": ["The force constants are from frozen waves at 5 distinct wavevectors, on a superlattice that is at least 14 Å across.", "The electrons are smeared by 0.15 eV, which weakens any anomaly that comes from the Fermi surface.", "The zone's boundary is listed only where a wave doubles the cell.", "The forces are those of its calculated ferrimagnetic order at 0 K.", "The k-points can move a metal's low modes far: in our tests a denser mesh raised one by half in one metal, and made a large imaginary one real in another.", "The spectrum is that of this magnetic state, and weak moments that the real metal lacks could hide an instability.", "A negative frequency is an imaginary one.", "Wavevectors q are in the reciprocal axes of the conventional cell.", "The vibrations are calculated without spin–orbit coupling, which can shift them with such heavy atoms.", "The remaining notes are on the crystal's structure and ground state.", "Without a U, r²SCAN can turn an insulating oxide or halide with moments into a metal.", "The magnetic orders were compared without spin–orbit coupling, which is strong on Ru, and can change which is lowest.", "r²SCAN can give a metal moments that are too large, or that the real one lacks, and can choose the wrong order."], "caution": "Some of these results are doubtful; see the notes after them.", "structure": {"cell": {"a": 7.311, "b": 7.422, "c": 10.391}, "sites": [["La", "4a", 0, 0, 0], ["Bi", "4c", 0.25, 0.25, 0.25], ["Ru", "4b", 0, 0, 0.5], ["Ru", "4d", 0.25, 0.25, 0.75], ["O", "4e", 0, 0.25, 0.127], ["O", "4e", 0, 0.25, 0.4245], ["O", "4e", 0, 0.25, 0.832], ["O", "16j", 0.1985, 0.0457, 0.6278]], "relaxed_in": "r²SCAN", "starting_structure": "a guess, made by putting other elements into another crystal's structure, and relaxing or resizing it with learned potentials"}, "values": {"has_imaginary_modes": true, "most_imaginary_frequency_cm-1": -56, "most_imaginary_at": "Γ", "highest_frequency_cm-1": 641, "optical_frequencies_at_gamma_cm-1": [-56, -33, -12, 50, 79, 88, 94, 100, 111, 120, 125, 158, 184, 200, 201, 223, 226, 228, 231, 234, 238, 238, 245, 260, 273, 274, 275, 292, 298, 299, 306, 310, 311, 335, 336, 345, 352, 363, 376, 396, 397, 398, 401, 401, 411, 414, 435, 452, 493, 509, 512, 517, 520, 529, 530, 535, 548, 555, 566, 572, 614, 617, 641], "frequencies_at_zone_boundary_cm-1": {"q = (0, 0, 1)": [-55, 27, 52, 71, 76, 78, 83, 91, 105, 130, 132, 133, 134, 157, 171, 171, 179, 182, 188, 196, 197, 201, 217, 240, 249, 253, 254, 258, 263, 284, 287, 290, 292, 308, 310, 326, 353, 355, 355, 357, 361, 363, 382, 383, 399, 408, 413, 415, 415, 437, 450, 474, 481, 508, 513, 525, 526, 529, 534, 544, 551, 560, 576, 593, 616, 618], "q = (0, 1/2, 1/2)": [-53, 5, 27, 63, 70, 70, 78, 107, 108, 118, 123, 129, 141, 153, 156, 158, 174, 191, 195, 200, 203, 228, 232, 232, 240, 243, 254, 254, 263, 269, 284, 298, 312, 313, 314, 327, 335, 336, 337, 352, 357, 357, 381, 392, 392, 397, 407, 419, 431, 438, 477, 493, 497, 503, 506, 520, 521, 522, 539, 542, 568, 569, 575, 604, 612, 618], "q = (1/2, 0, 1/2)": [-27, 25, 25, 40, 69, 73, 91, 93, 99, 112, 118, 123, 137, 150, 168, 183, 185, 190, 196, 197, 209, 216, 219, 234, 239, 245, 250, 272, 280, 283, 284, 285, 305, 319, 330, 334, 344, 346, 355, 359, 376, 377, 378, 383, 390, 404, 407, 413, 417, 427, 448, 476, 490, 499, 503, 517, 530, 532, 539, 542, 545, 561, 586, 598, 612, 632], "q = (1/2, 1/2, 0)": [-16, -16, 34, 34, 86, 86, 94, 94, 110, 110, 130, 130, 140, 140, 182, 182, 186, 186, 191, 191, 197, 197, 211, 211, 244, 244, 255, 255, 275, 275, 294, 294, 304, 304, 321, 321, 342, 342, 356, 356, 362, 362, 380, 380, 395, 395, 413, 413, 428, 428, 468, 468, 502, 502, 511, 511, 529, 529, 542, 542, 560, 560, 575, 575, 624, 624]}, "dispersion_cm-1": {"(ζ, 0, 0)": {"ζ = 0": [-56, -33, -12, 0, 0, 0, 50, 79, 88, 94, 100, 111, 120, 125, 158, 184, 200, 201, 223, 226, 228, 231, 234, 238, 238, 245, 260, 273, 274, 275, 292, 298, 299, 306, 310, 311, 335, 336, 345, 352, 363, 376, 396, 397, 398, 401, 401, 411, 414, 435, 452, 493, 509, 512, 517, 520, 529, 530, 535, 548, 555, 566, 572, 614, 617, 641], "ζ = 1/2*": [-12, 17, 28, 35, 64, 70, 93, 100, 102, 117, 119, 128, 129, 144, 156, 174, 186, 187, 197, 207, 208, 224, 224, 227, 234, 250, 254, 267, 272, 283, 296, 308, 319, 323, 324, 326, 337, 345, 349, 362, 366, 379, 379, 391, 399, 402, 403, 410, 414, 428, 461, 474, 479, 497, 502, 515, 533, 534, 534, 539, 550, 552, 591, 592, 614, 633], "ζ = 1": [-55, 27, 52, 71, 76, 78, 83, 91, 105, 130, 132, 133, 134, 157, 171, 171, 179, 182, 188, 196, 197, 201, 217, 240, 249, 253, 254, 258, 263, 284, 287, 290, 292, 308, 310, 326, 353, 355, 355, 357, 361, 363, 382, 383, 399, 408, 413, 415, 415, 437, 450, 474, 481, 508, 513, 525, 526, 529, 534, 544, 551, 560, 576, 593, 616, 618]}, "(0, ζ, 0)": {"ζ = 0": [-56, -33, -12, 0, 0, 0, 50, 79, 88, 94, 100, 111, 120, 125, 158, 184, 200, 201, 223, 226, 228, 231, 234, 238, 238, 245, 260, 273, 274, 275, 292, 298, 299, 306, 310, 311, 335, 336, 345, 352, 363, 376, 396, 397, 398, 401, 401, 411, 414, 435, 452, 493, 509, 512, 517, 520, 529, 530, 535, 548, 555, 566, 572, 614, 617, 641], "ζ = 1/2*": [-52, 11, 40, 55, 60, 83, 84, 102, 109, 111, 119, 124, 144, 150, 154, 172, 172, 177, 212, 212, 213, 220, 226, 231, 233, 240, 244, 254, 264, 281, 295, 295, 304, 313, 319, 321, 330, 332, 346, 348, 349, 360, 385, 391, 394, 398, 415, 424, 424, 430, 476, 483, 495, 500, 503, 520, 530, 535, 542, 544, 565, 570, 574, 586, 613, 625], "ζ = 1": [-55, 27, 52, 71, 76, 78, 83, 91, 105, 130, 132, 133, 134, 157, 171, 171, 179, 182, 188, 196, 197, 201, 217, 240, 249, 253, 254, 258, 263, 284, 287, 290, 292, 308, 310, 326, 353, 355, 355, 357, 361, 363, 382, 383, 399, 408, 413, 415, 415, 437, 450, 474, 481, 508, 513, 525, 526, 529, 534, 544, 551, 560, 576, 593, 616, 618]}, "(0, 0, ζ)": {"ζ = 0": [-56, -33, -12, 0, 0, 0, 50, 79, 88, 94, 100, 111, 120, 125, 158, 184, 200, 201, 223, 226, 228, 231, 234, 238, 238, 245, 260, 273, 274, 275, 292, 298, 299, 306, 310, 311, 335, 336, 345, 352, 363, 376, 396, 397, 398, 401, 401, 411, 414, 435, 452, 493, 509, 512, 517, 520, 529, 530, 535, 548, 555, 566, 572, 614, 617, 641], "ζ = 1/2*": [-54, 19, 27, 50, 56, 61, 78, 95, 100, 106, 117, 122, 123, 144, 152, 169, 173, 196, 210, 214, 219, 227, 229, 242, 246, 251, 253, 259, 276, 282, 288, 290, 302, 303, 315, 326, 336, 352, 353, 354, 366, 376, 389, 390, 396, 401, 405, 411, 413, 433, 476, 480, 483, 493, 515, 522, 523, 533, 536, 546, 548, 549, 591, 617, 617, 618], "ζ = 1": [-55, 27, 52, 71, 76, 78, 83, 91, 105, 130, 132, 133, 134, 157, 171, 171, 179, 182, 188, 196, 197, 201, 217, 240, 249, 253, 254, 258, 263, 284, 287, 290, 292, 308, 310, 326, 353, 355, 355, 357, 361, 363, 382, 383, 399, 408, 413, 415, 415, 437, 450, 474, 481, 508, 513, 525, 526, 529, 534, 544, 551, 560, 576, 593, 616, 618]}}, "density_of_states": {"bin_width_cm-1": 40, "percent_of_modes": [3, 4, 7, 6, 6, 9, 8, 7, 9, 7, 7, 3, 6, 8, 4, 3, 0], "percent_imaginary": 2.1}, "mean_frequency_cm-1": null, "zero_point_energy_meV_per_atom": null, "vibrational_entropy_J_per_K_mol_atoms": null, "isochoric_heat_capacity_J_per_K_mol_atoms": null}, "ground_state": {"method": "r²SCAN", "program": "our DFT code", "energy_above_hull_meV_per_atom": 15, "magnetic_order": "ferrimagnetic", "kind_of_order_is_decided_in_this_method": false}, "notes_on_the_results": {"notes": ["For the interpolation, each force constant is shared among its pair's periodic images, with weights that fall as the seventh power of their distance, and the shares are then adjusted to meet Born and Huang's conditions of rotational invariance and zero stress. That leaves the modes at the superlattice's own wavevectors as they were calculated.", "The imaginary modes weren't calculated again with more k-points, although too few can make one where the bands are steep.", "There are imaginary modes at 5 of the 5 wavevectors that were calculated. The lowest calculated mode is 56i cm⁻¹ at Γ. It has 80% of its kinetic energy on Bi. Bi moves furthest. So in r²SCAN the crystal would distort at 0 K, but that functional can invent such a mode in a magnetic metal. In our test it gave a stable ferromagnet (hcp Co) a mode of about 250i cm⁻¹ in two codes, where PBEsol has a real one at 266 cm⁻¹.", "The sums over the modes don't count as values, since they need every mode to be real. With every imaginary mode, which is 2.1% of all, taken as a real one of the same size, the sums over the zone give a mean frequency of 312 cm⁻¹, a zero-point energy of 58.0 meV per atom, and at 298 K an entropy of 23.1 and a heat capacity of 20.1 J/(K·mol of atoms). The lowest gap in the spectrum runs from 438 to 448 cm⁻¹.", "It's calculated as a metal, without LO–TO splitting, so if the real crystal has a gap, the top of each band of modes may be too low.", "The dispersion's lines are in the reciprocal axes of the conventional cell, and run from Γ up to the wave that doubles the primitive cell. A point with * is interpolated, which is least sure for the lowest branches, and can make a real mode imaginary, or an imaginary one real."]}, "run_times": {"this_property": ["Our DFT code, r²SCAN single point, 94 runs (spin-polarised): from 32 s (22 atoms, 192 k-points) to 4.1 min (44 atoms, 96 k-points) on 16 vCPUs (AMD EPYC), summing to 4.1 h.", "phonopy, phonon spectrum and thermal properties from given force constants (22 atoms): 3 s on 4 vCPUs (AMD EPYC).", "phonopy, phonon spectrum and thermal properties from given force constants (22 atoms): 9 s on 1 vCPU (Intel Xeon).", "phonopy, phonon density of states from given force constants (22 atoms): 3 s on 1 vCPU (Intel Xeon).", "phonopy, phonon dispersion from given force constants (22 atoms): 1 s on 1 vCPU (Intel Xeon).", "Together these used 66 vCPU-hours."]}}